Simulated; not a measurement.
{"material": "F-43m CdS(110) on P4₂/nmc ZrO₂(100)", "family": "junctions of semiconductors and insulators", "design": {"substrate": "ZrO2 P4_2/nmc", "film": "CdS F-43m", "fit": 1}, "method": "One abrupt interface between two stoichiometric slabs in vacuum, at 0 K, with the film strained to the substrate. Indices are on the axes of each space group's standard setting. Each crystal was relaxed beforehand in r²SCAN+rVV10 in VASP. The learned potential PET-MAD ranked its faces and endings, and with D3 chose the arrangement, and but for magnetic metals and some other magnets set the film's thinning and inner displacements and each slab's far face, which DFT holds as they are. r²SCAN+rVV10 in our DFT code (PAW, 480 eV, dipole correction) relaxed up to 6 Å on each side of the interface, and the same atoms of each slab alone, for up to three pairs of endings. The values are those of the pair with the highest work of separation less the cost of its two cuts, which is the potential's less what the bare slabs gain in DFT. Band edges are those of the unstrained bulk crystals in HSE06, plus any spin–orbit shift from r²SCAN in VASP, lined up by the atoms' potentials in each slab's middle, and followed to the interface along any field there.", "check_against_measurements": {"summary": "The valence offsets were compared with published measurements on 103 pairs, whatever face was measured, and the conduction offsets on 40, many of them derived from measured gaps. They were 0.91 and 0.93 eV off (root mean square). Half of the valence offsets were within 0.38 eV, but 19 missed by over 1 eV, and the worst by 3.9 eV. Sorted afterwards, those with a face that is said to be made neutral by a partly filled plane, or with a warning of a field, did no better than predicting no change, and those with a gap of over 6 eV were about 1.2 eV off. The work and the dipole are unchecked. About a fifth of the library was added after this comparison: most of its magnets, ordered alloys and semimetals, every crystal of over 24 atoms, and those with Pr, Nd or a noble gas.", "properties": {"valence offset": {"bar": "missed, with a mean error in a change of 0.92 eV, against a bar of 0.35 and 1.76 for predicting no change", "least_change_taken_as_resolved": "0.95 eV"}, "conduction offset": {"bar": "missed, with a mean error in a change of 0.70 eV, against a bar of 0.35 and 1.42 for predicting no change", "least_change_taken_as_resolved": "0.95 eV"}}}, "known_limit": "Our DFT code often warns that a k-mesh, which is shifted off Γ, lacks the crystal's symmetry. For 107 bulk crystals with that warning, the HSE06 gaps were within 0.1 eV of VASP's. Its effect on the slabs is untested.", "warnings": ["Nothing tests how far the two crystals would react in time, or whether this interface could be grown. Other faces, endings or oxygen contents can give very different values."], "caution": "Some of these results are doubtful; see the notes after them.", "substrate": {"formula": "ZrO2", "space_group": "P4_2/nmc", "lattice_lengths_A": [3.596, 3.596, 5.201], "face": "(100)", "cells_in_the_ending": 1, "outer_planes_before_relaxing": "ZrO₂, ZrO₂ at 1.8 Å", "on_the_relaxed_bare_face": "each element's outermost atom lies at a depth of 0.0 Å for O and 0.3 Å for Zr", "hse06_gap_eV": 5.69, "r2scan_rvv10_gap_without_spin_orbit_coupling_eV": 4.58, "spin_orbit_coupling_included": true, "bare_ionisation_energy_eV": 7.11, "bare_electron_affinity_eV": 1.42}, "film": {"formula": "CdS", "space_group": "F-43m", "lattice_lengths_A": [5.862, 5.862, 5.862], "face": "(110)", "cells_in_the_ending": 1, "outer_planes_before_relaxing": "CdS, CdS at 2.1 Å", "on_the_relaxed_bare_face": "each element's outermost atom lies at a depth of 0.0 Å for S and 0.6 Å for Cd", "note": "The lattice lengths are the unstrained crystal's, and the bare levels the strained film's.", "hse06_gap_eV": 2.11, "r2scan_rvv10_gap_without_spin_orbit_coupling_eV": 1.5, "spin_orbit_coupling_included": true, "bare_ionisation_energy_eV": 6.68, "bare_electron_affinity_eV": 4.57}, "fit": "3 cells of CdS(110) on 4 of ZrO₂(100), with [1-1-2] along [010], in 74.8 Å² and 198 atoms; the film is strained by +2.5% and +0.2% in the plane and −1.4% along its normal", "values": {"valence_offset_eV": 1.66, "conduction_offset_eV": -1.92, "work_of_separation_J_per_m2": 0.64, "shortest_distance_across_A": 2.25, "interface_dipole_eV": 1.23, "alignment": "straddling (type I), with the lower conduction edge in CdS and the higher valence edge in CdS"}, "standard_errors": {}, "definitions": {"valence_offset_eV": "The film's valence edge less the substrate's.", "conduction_offset_eV": "The film's conduction edge less the substrate's.", "work_of_separation_J_per_m2": "The energy to part the interface into two relaxed slabs, with the film still strained.", "shortest_distance_across_A": "The shortest distance between an atom of the substrate and one of the film.", "interface_dipole_eV": "How far joining raises the film's levels against the substrate's, from where a common vacuum level puts them."}, "search": ["the learned potential PET-MAD, with D3's dispersion, relaxed 32 placings, and has a work of separation of 0.66 J/m² for this one", "ZrO₂ ends, before relaxing and in one cell of its face, in ZrO₂, ZrO₂ at 1.8 Å", "CdS ends, before relaxing and in one cell of its face, in CdS, CdS at 2.1 Å"], "other_endings": [], "bonding": "shortest distance across 2.25 Å (Cd–O, the film's atom first); contacts within 1.17 times their covalent radii and 0.7 Å of both atoms' shortest: Cd–O 5.3 per nm² at 2.25–2.36 Å, S–Zr 4.0 per nm² at 2.64–2.92 Å", "structure": {"cell_A": [[7.192, 0.0, 0.0], [0.0, 10.402, 0.0], [0.0, 0.0, 53.76]], "symbols": "Zr O O Zr O O Zr O O Zr O O Zr O O Zr O O Zr O O Zr O O Zr O O Zr O O Zr O O Zr O O Zr O O Zr O O Zr O O Zr O O Zr O O Zr O O Zr O O Zr O O Zr O O Zr O O Zr O O Zr O O Zr O O Zr O O Zr O O Zr O O Zr O O Zr O O Zr O O Zr O O Zr O O Zr O O Zr O O Zr O O Zr O O Zr O O Zr O O Zr O O Zr O O Zr O O Zr O O Zr O O Cd S Cd S Cd S Cd S Cd S Cd S Cd S Cd S Cd S Cd S Cd S Cd S Cd S Cd S Cd S Cd S Cd S Cd S Cd S Cd S Cd S Cd S Cd S Cd S Cd S Cd S Cd S Cd S Cd S Cd S Cd S Cd S Cd S", "substrate_atoms": 132, "positions_from_the_learned_potential_A": [[7.19, 2.11, 6.88], [1.8, 0.98, 6.54], [1.8, 3.43, 6.59], [1.8, 9.96, 8.14], [0.0, 0.75, 8.4], [7.19, 3.39, 8.43], [0.0, 2.55, 10.37], [1.8, 1.6, 10.36], [1.8, 4.19, 10.21], [1.8, 0.0, 12.05], [0.0, 1.04, 12.05], [0.0, 3.64, 12.05], [0.0, 2.6, 13.85], [1.8, 1.56, 13.85], [1.8, 4.16, 13.85], [1.8, 0.0, 15.65], [0.0, 1.04, 15.65], [0.0, 3.64, 15.65], [0.0, 2.6, 17.44], [1.8, 1.56, 17.44], [1.8, 4.16, 17.44], [1.8, 0.0, 19.24], [0.0, 1.04, 19.24], [0.0, 3.64, 19.24], [0.02, 2.56, 20.95], [1.81, 1.56, 21.04], [1.86, 4.21, 21.05], [1.84, 10.22, 23.0], [7.15, 0.88, 22.93], [0.15, 3.48, 22.77], [0.04, 2.29, 24.47], [1.95, 1.34, 24.45], [1.49, 3.8, 24.86], [7.19, 7.31, 6.88], [1.8, 6.18, 6.54], [1.8, 8.63, 6.59], [1.8, 4.76, 8.14], [0.0, 5.95, 8.4], [7.19, 8.59, 8.43], [0.0, 7.75, 10.37], [1.8, 6.8, 10.36], [1.8, 9.39, 10.21], [1.8, 5.2, 12.05], [0.0, 6.24, 12.05], [0.0, 8.84, 12.05], [0.0, 7.8, 13.85], [1.8, 6.76, 13.85], [1.8, 9.36, 13.85], [1.8, 5.2, 15.65], [0.0, 6.24, 15.65], [0.0, 8.84, 15.65], [0.0, 7.8, 17.44], [1.8, 6.76, 17.44], [1.8, 9.36, 17.44], [1.8, 5.2, 19.24], [0.0, 6.24, 19.24], [0.0, 8.84, 19.24], [7.19, 7.79, 20.97], [1.77, 6.81, 20.96], [1.74, 9.4, 21.05], [1.74, 4.91, 23.11], [7.17, 6.09, 22.96], [7.15, 8.7, 22.87], [0.07, 7.52, 24.52], [1.82, 6.42, 24.71], [1.8, 8.93, 24.62], [3.6, 2.11, 6.88], [5.39, 0.98, 6.54], [5.39, 3.43, 6.59], [5.39, 9.96, 8.14], [3.6, 0.75, 8.4], [3.59, 3.39, 8.43], [3.6, 2.55, 10.37], [5.39, 1.6, 10.36], [5.39, 4.19, 10.21], [5.39, 0.0, 12.05], [3.6, 1.04, 12.05], [3.6, 3.64, 12.05], [3.6, 2.6, 13.85], [5.39, 1.56, 13.85], [5.39, 4.16, 13.85], [5.39, 0.0, 15.65], [3.6, 1.04, 15.65], [3.6, 3.64, 15.65], [3.6, 2.6, 17.44], [5.39, 1.56, 17.44], [5.39, 4.16, 17.44], [5.39, 0.0, 19.24], [3.6, 1.04, 19.24], [3.6, 3.64, 19.24], [3.59, 2.58, 21.0], [5.41, 1.61, 20.93], [5.35, 4.17, 21.09], [5.39, 10.14, 23.0], [3.73, 0.93, 22.81], [3.48, 3.55, 22.93], [3.74, 2.35, 24.52], [5.38, 1.17, 24.85], [5.54, 3.65, 24.46], [3.6, 7.31, 6.88], [5.39, 6.18, 6.54], [5.39, 8.63, 6.59], [5.39, 4.76, 8.14], [3.6, 5.95, 8.4], [3.59, 8.59, 8.43], [3.6, 7.75, 10.37], [5.39, 6.8, 10.36], [5.39, 9.39, 10.21], [5.39, 5.2, 12.05], [3.6, 6.24, 12.05], [3.6, 8.84, 12.05], [3.6, 7.8, 13.85], [5.39, 6.76, 13.85], [5.39, 9.36, 13.85], [5.39, 5.2, 15.65], [3.6, 6.24, 15.65], [3.6, 8.84, 15.65], [3.6, 7.8, 17.44], [5.39, 6.76, 17.44], [5.39, 9.36, 17.44], [5.39, 5.2, 19.24], [3.6, 6.24, 19.24], [3.6, 8.84, 19.24], [3.58, 7.73, 20.93], [5.4, 6.77, 21.01], [5.42, 9.38, 21.05], [5.37, 5.01, 22.99], [3.54, 6.14, 22.81], [3.57, 8.76, 22.75], [3.52, 7.57, 24.35], [5.26, 6.41, 24.7], [5.23, 8.96, 24.69], [6.55, 9.78, 46.59], [1.48, 0.48, 47.22], [2.64, 10.04, 45.16], [2.61, 7.49, 45.01], [6.23, 10.03, 42.97], [1.42, 0.55, 43.05], [2.61, 10.06, 40.98], [2.59, 7.5, 40.98], [6.2, 10.06, 38.94], [1.39, 0.57, 38.94], [2.61, 10.06, 36.89], [2.59, 7.5, 36.89], [6.2, 10.06, 34.85], [1.39, 0.57, 34.85], [2.61, 10.06, 32.8], [2.59, 7.5, 32.8], [6.12, 10.09, 30.71], [1.32, 0.52, 30.75], [2.22, 10.17, 28.42], [2.99, 7.55, 28.44], [5.79, 10.11, 26.63], [0.6, 1.24, 27.11], [1.75, 2.84, 46.59], [3.87, 3.95, 47.22], [5.03, 3.1, 45.16], [5.01, 0.55, 45.01], [1.44, 3.1, 42.97], [3.82, 4.01, 43.05], [5.0, 3.13, 40.98], [4.98, 0.57, 40.98], [1.41, 3.13, 38.94], [3.79, 4.04, 38.94], [5.0, 3.13, 36.89], [4.98, 0.57, 36.89], [1.41, 3.13, 34.85], [3.79, 4.04, 34.85], [5.0, 3.13, 32.8], [4.98, 0.57, 32.8], [1.44, 3.06, 30.8], [3.78, 4.08, 30.79], [5.13, 2.9, 28.96], [4.65, 0.45, 28.76], [1.47, 3.69, 27.11], [3.92, 3.73, 26.9], [4.15, 6.31, 46.59], [6.27, 7.41, 47.22], [0.24, 6.57, 45.16], [0.21, 4.02, 45.01], [3.84, 6.57, 42.97], [6.22, 7.48, 43.05], [0.21, 6.6, 40.98], [0.19, 4.04, 40.98], [3.8, 6.6, 38.94], [6.18, 7.5, 38.94], [0.21, 6.6, 36.89], [0.19, 4.04, 36.89], [3.8, 6.6, 34.85], [6.18, 7.5, 34.85], [0.21, 6.6, 32.8], [0.19, 4.04, 32.8], [3.85, 6.66, 30.71], [6.23, 7.57, 30.83], [0.7, 6.8, 29.09], [0.08, 4.33, 29.01], [4.83, 6.03, 27.01], [6.68, 7.72, 27.08]], "relaxed_positions_A": [[7.19, 2.11, 6.88], [1.8, 0.98, 6.54], [1.8, 3.43, 6.59], [1.8, 9.96, 8.14], [0.0, 0.75, 8.4], [7.19, 3.39, 8.43], [0.0, 2.55, 10.37], [1.8, 1.6, 10.36], [1.8, 4.19, 10.21], [1.8, 0.0, 12.05], [0.0, 1.04, 12.05], [0.0, 3.64, 12.05], [0.0, 2.6, 13.85], [1.8, 1.56, 13.85], [1.8, 4.16, 13.85], [1.8, 0.0, 15.65], [0.0, 1.04, 15.65], [0.0, 3.64, 15.65], [0.0, 2.6, 17.44], [1.8, 1.56, 17.44], [1.8, 4.16, 17.44], [1.8, 0.0, 19.24], [0.0, 1.04, 19.24], [0.0, 3.64, 19.24], [0.01, 2.55, 20.96], [1.81, 1.56, 21.05], [1.86, 4.2, 21.05], [1.85, 10.23, 22.99], [7.14, 0.89, 22.9], [0.13, 3.5, 22.77], [0.04, 2.28, 24.46], [1.94, 1.33, 24.44], [1.47, 3.8, 24.87], [7.19, 7.31, 6.88], [1.8, 6.18, 6.54], [1.8, 8.63, 6.59], [1.8, 4.76, 8.14], [0.0, 5.95, 8.4], [7.19, 8.59, 8.43], [0.0, 7.75, 10.37], [1.8, 6.8, 10.36], [1.8, 9.39, 10.21], [1.8, 5.2, 12.05], [0.0, 6.24, 12.05], [0.0, 8.84, 12.05], [0.0, 7.8, 13.85], [1.8, 6.76, 13.85], [1.8, 9.36, 13.85], [1.8, 5.2, 15.65], [0.0, 6.24, 15.65], [0.0, 8.84, 15.65], [0.0, 7.8, 17.44], [1.8, 6.76, 17.44], [1.8, 9.36, 17.44], [1.8, 5.2, 19.24], [0.0, 6.24, 19.24], [0.0, 8.84, 19.24], [7.18, 7.79, 20.97], [1.77, 6.8, 20.96], [1.75, 9.39, 21.05], [1.74, 4.91, 23.11], [7.16, 6.1, 22.95], [7.15, 8.72, 22.88], [0.09, 7.52, 24.52], [1.83, 6.4, 24.71], [1.81, 8.92, 24.61], [3.6, 2.11, 6.88], [5.39, 0.98, 6.54], [5.39, 3.43, 6.59], [5.39, 9.96, 8.14], [3.6, 0.75, 8.4], [3.59, 3.39, 8.43], [3.6, 2.55, 10.37], [5.39, 1.6, 10.36], [5.39, 4.19, 10.21], [5.39, 0.0, 12.05], [3.6, 1.04, 12.05], [3.6, 3.64, 12.05], [3.6, 2.6, 13.85], [5.39, 1.56, 13.85], [5.39, 4.16, 13.85], [5.39, 0.0, 15.65], [3.6, 1.04, 15.65], [3.6, 3.64, 15.65], [3.6, 2.6, 17.44], [5.39, 1.56, 17.44], [5.39, 4.16, 17.44], [5.39, 0.0, 19.24], [3.6, 1.04, 19.24], [3.6, 3.64, 19.24], [3.6, 2.58, 21.0], [5.41, 1.61, 20.91], [5.34, 4.17, 21.1], [5.4, 10.12, 23.01], [3.74, 0.95, 22.8], [3.48, 3.57, 22.94], [3.75, 2.33, 24.51], [5.39, 1.14, 24.86], [5.52, 3.62, 24.46], [3.6, 7.31, 6.88], [5.39, 6.18, 6.54], [5.39, 8.63, 6.59], [5.39, 4.76, 8.14], [3.6, 5.95, 8.4], [3.59, 8.59, 8.43], [3.6, 7.75, 10.37], [5.39, 6.8, 10.36], [5.39, 9.39, 10.21], [5.39, 5.2, 12.05], [3.6, 6.24, 12.05], [3.6, 8.84, 12.05], [3.6, 7.8, 13.85], [5.39, 6.76, 13.85], [5.39, 9.36, 13.85], [5.39, 5.2, 15.65], [3.6, 6.24, 15.65], [3.6, 8.84, 15.65], [3.6, 7.8, 17.44], [5.39, 6.76, 17.44], [5.39, 9.36, 17.44], [5.39, 5.2, 19.24], [3.6, 6.24, 19.24], [3.6, 8.84, 19.24], [3.58, 7.72, 20.94], [5.4, 6.77, 21.0], [5.43, 9.38, 21.05], [5.37, 5.0, 23.01], [3.55, 6.15, 22.8], [3.58, 8.78, 22.76], [3.53, 7.57, 24.35], [5.26, 6.39, 24.72], [5.24, 8.94, 24.7], [6.56, 9.78, 46.62], [1.48, 0.48, 47.24], [2.64, 10.04, 45.19], [2.62, 7.49, 45.04], [6.24, 10.03, 42.99], [1.43, 0.54, 43.07], [2.61, 10.06, 41.01], [2.6, 7.5, 41.0], [6.21, 10.06, 38.96], [1.4, 0.57, 38.96], [2.61, 10.06, 36.92], [2.6, 7.5, 36.92], [6.21, 10.06, 34.87], [1.4, 0.57, 34.87], [2.61, 10.06, 32.83], [2.6, 7.5, 32.83], [6.13, 10.09, 30.74], [1.33, 0.52, 30.77], [2.23, 10.16, 28.45], [3.01, 7.54, 28.46], [5.79, 10.1, 26.65], [0.62, 1.22, 27.11], [1.76, 2.84, 46.62], [3.88, 3.95, 47.24], [5.04, 3.1, 45.19], [5.01, 0.55, 45.04], [1.45, 3.1, 42.99], [3.83, 4.01, 43.07], [5.01, 3.13, 41.01], [4.99, 0.57, 41.0], [1.41, 3.13, 38.96], [3.79, 4.04, 38.96], [5.01, 3.13, 36.92], [4.99, 0.57, 36.92], [1.41, 3.13, 34.87], [3.79, 4.04, 34.87], [5.01, 3.13, 32.83], [4.99, 0.57, 32.83], [1.44, 3.06, 30.82], [3.78, 4.08, 30.81], [5.11, 2.89, 28.97], [4.66, 0.45, 28.8], [1.46, 3.7, 27.11], [3.91, 3.73, 26.91], [4.16, 6.31, 46.62], [6.28, 7.41, 47.24], [0.25, 6.57, 45.19], [0.22, 4.02, 45.04], [3.84, 6.57, 42.99], [6.22, 7.48, 43.07], [0.22, 6.59, 41.01], [0.2, 4.04, 41.0], [3.81, 6.59, 38.96], [6.19, 7.5, 38.96], [0.22, 6.59, 36.92], [0.2, 4.04, 36.92], [3.81, 6.59, 34.87], [6.19, 7.5, 34.87], [0.22, 6.59, 32.83], [0.2, 4.04, 32.83], [3.86, 6.67, 30.74], [6.25, 7.57, 30.85], [0.71, 6.8, 29.1], [0.06, 4.33, 29.03], [4.85, 6.02, 27.02], [6.69, 7.71, 27.09]], "largest_force_eV_per_A": 0.026}, "notes_on_the_results": {"warnings": ["The joined cell has rearranged, moving an atom of Cd in CdS by 1.2 Å, and another search could end elsewhere."]}, "run_times": ["structure search with the learned potential PET-MAD and D3 (198 atoms): 432 s on 16 vCPUs (AMD EPYC).", "r²SCAN+rVV10 potentials and edges of a bulk crystal in our DFT code, 2 runs (2 to 6 atoms): 4 to 13 s each on 16 vCPUs (AMD EPYC, Intel Xeon).", "HSE06 band edges of a bulk crystal in our DFT code, 2 runs (2 to 6 atoms): 6 to 7 s each on 16 vCPUs (AMD EPYC, Intel Xeon).", "r²SCAN+rVV10 relaxation of a slab in our DFT code, 3 runs (66 to 198 atoms): 38 to 293 s each on 16 vCPUs (AMD EPYC, Intel Xeon).", "r²SCAN+rVV10 single point of a slab in our DFT code, 3 runs (66 to 198 atoms): 54 to 283 s each on 16 vCPUs (Intel Xeon)."]}